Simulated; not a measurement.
{"material": "Im-3m W(110) on R-3m NaErS₂(10-14)", "family": "metals on semiconductors and insulators", "design": {"substrate": "NaErS2", "film": "W", "fit": 1}, "method": "One abrupt interface between two stoichiometric slabs in vacuum, at 0 K, with the film strained to the substrate. Indices are on the axes of each space group's standard setting. Each crystal was relaxed beforehand in r²SCAN+rVV10 in VASP. The learned potential PET-MAD ranked its faces and endings, and with D3 chose the arrangement, and but for magnetic metals and some other magnets set the film's thinning and inner displacements and each slab's far face, which DFT holds as they are. r²SCAN+rVV10 in our DFT code (PAW, 480 eV, dipole correction) relaxed up to 6 Å on each side of the interface, and the same atoms of each slab alone, for up to three pairs of endings. The values are those of the pair with the highest work of separation less the cost of its two cuts, which is the potential's less what the bare slabs gain in DFT. Band edges are those of the unstrained bulk crystals in HSE06, plus any spin–orbit shift from r²SCAN in VASP, lined up by the atoms' potentials in each slab's middle, and followed to the interface along any field there.", "check_against_measurements": {"summary": "The barriers were compared with published measurements on 249 pairs, whatever face was measured and with a pair's two barriers related by its measured gap, and were 0.45 eV off for electrons and 0.53 for holes (root mean square), with the largest misses on wide gaps. Their differences between two substrates under one metal beat predicting none, though for electrons only narrowly without the gaps of over 5 eV, but those between two metals on one substrate didn't: they were 0.44 eV off against 0.38, though 70% of those measured at 0.2 eV or more had the right sign. The works were compared with those of 62 pairs, mostly from liquid drops on ceramics or glass and then raised by 28% (the median by which the solid metals' calculated surface energies exceed their liquids' measured surface tensions), and were 0.76 J/m² too high on average, most of all on nitrides, SiC and diamond, and their differences were worse than predicting none (1.04 against 0.54 J/m²). The dipole is unchecked. Where two metals' barriers were calculated to differ by 0.65 eV or more, the measured difference was typically a third of that, so a ranking of metals is the calculation's, and may not hold in real contacts. The 25 electron barriers that were calculated at 0.6 eV or less, with 1.5 eV or more for holes, were 0.5 eV too low on average. About a fifth of the library was added after this comparison: most of its magnets, ordered alloys and semimetals, every crystal of over 24 atoms, and those with Pr, Nd or a noble gas. Eleven electron barriers with those metals, seven of them Cr's, were then 0.77 eV off, or 0.43 without Cr on BN, which was 2.2 eV too low. Three more were stopped unfinished.", "properties": {"electron barrier": {"bar": "missed, with an error in a change of substrate of 0.63 eV, against a bar of 0.40 and 1.31 for predicting no change", "least_change_taken_as_resolved": "0.65 eV"}, "hole barrier": {"bar": "missed, with an error in a change of substrate of 0.80 eV, against a bar of 0.40 and 1.71 for predicting no change", "least_change_taken_as_resolved": "0.8 eV"}}, "failed": {"a barrier's change between two metals on one substrate": "an error of 0.44 eV, against a bar of 0.40 and 0.38 for predicting no change", "work of separation": "an error in a change of 1.04 J/m², against a bar of 0.45 and 0.54 for predicting no change"}}, "warnings": ["The 4f electrons of Er are held in the core, as for a trivalent atom, by pslibrary's PAW files with an added f projector that was set by agreement with VASP.", "Nothing tests how far the two crystals would react in time, or whether this interface could be grown. Other faces, endings or oxygen contents can give very different values."], "caution": "Some of these results are doubtful; see the notes after them.", "substrate": {"formula": "NaErS2", "space_group": "R-3m", "lattice_lengths_A": [3.914, 3.914, 19.637], "face": "(10-14)", "cells_in_the_ending": 1, "outer_planes_before_relaxing": "NaErS₂, NaErS₂ at 2.9 Å", "on_the_relaxed_bare_face": "each element's outermost atom lies at a depth of 0.0 Å for S, 0.1 Å for Na and 0.3 Å for Er", "hse06_gap_eV": 3.14, "r2scan_rvv10_gap_without_spin_orbit_coupling_eV": 2.64, "spin_orbit_coupling_included": true, "bare_ionisation_energy_eV": 5.76, "bare_electron_affinity_eV": 2.62}, "film": {"formula": "W", "space_group": "Im-3m", "lattice_lengths_A": [3.159, 3.159, 3.159], "face": "(110)", "cells_in_the_ending": 1, "outer_planes_before_relaxing": "W, W at 2.2 Å", "note": "The lattice lengths are the unstrained crystal's, and the bare levels the strained film's.", "bare_work_function_eV": 5.01}, "fit": "9 cells of W(110) on 2 of NaErS₂(10-14), with [1-12] along [1-210], in 62.3 Å² and 110 atoms; the film is strained by +1.2% and −3.1% in the plane and +0.8% along its normal", "values": {"electron_barrier_eV": 0.56, "hole_barrier_eV": 2.58, "work_of_separation_J_per_m2": 1.47, "shortest_distance_across_A": 2.55, "interface_dipole_eV": 1.83}, "standard_errors": {}, "definitions": {"electron_barrier_eV": "The substrate's conduction edge less the Fermi level.", "hole_barrier_eV": "The Fermi level less the substrate's valence edge.", "work_of_separation_J_per_m2": "The energy to part the interface into two relaxed slabs, with the film still strained.", "shortest_distance_across_A": "The shortest distance between an atom of the substrate and one of the film.", "interface_dipole_eV": "How far joining raises the film's levels against the substrate's, from where a common vacuum level puts them."}, "search": ["the learned potential PET-MAD, with D3's dispersion, relaxed 32 placings, and has a work of separation of 1.64 J/m² for this one", "NaErS₂ ends, before relaxing and in one cell of its face, in NaErS₂, NaErS₂ at 2.9 Å", "the potential has no spin, and was given Y in place of Er"], "other_endings": [], "bonding": "shortest distance across 2.55 Å (W–S, the film's atom first); contacts within 1.17 times their covalent radii and 0.7 Å of both atoms' shortest: W–S 9.6 per nm² at 2.55–2.72 Å, W–Er 6.4 per nm² at 2.81–3.34 Å, W–Na 8.0 per nm² at 3.07–3.54 Å", "structure": {"cell_A": [[7.828, 0.0, 0.0], [0.0, 7.954, 0.0], [0.0, 0.0, 44.8]], "symbols": "S Na Er S S Na Er S S Na Er S S Na Er S S Na Er S S Na Er S S Na Er S S Na Er S S Na Er S S Na Er S S Na Er S S Na Er S S Na Er S S Na Er S W W W W W W W W W W W W W W W W W W W W W W W W W W W W W W W W W W W W W W W W W W W W W W W W W W W W W W", "substrate_atoms": 56, "positions_from_the_learned_potential_A": [[1.96, 6.4, 7.04], [0.0, 4.33, 7.17], [0.0, 0.22, 7.34], [1.96, 2.15, 7.25], [0.0, 0.38, 9.98], [1.96, 6.24, 9.98], [1.96, 2.31, 9.98], [7.83, 4.18, 10.08], [1.96, 2.35, 12.75], [0.0, 0.25, 12.83], [0.0, 4.23, 12.83], [1.96, 6.1, 12.91], [0.0, 4.28, 15.54], [1.96, 2.18, 15.62], [1.96, 6.15, 15.62], [0.0, 0.07, 15.7], [1.96, 6.21, 18.33], [0.0, 4.1, 18.41], [0.0, 0.13, 18.41], [1.96, 2.0, 18.49], [7.82, 0.17, 21.15], [1.95, 6.03, 21.11], [1.96, 2.05, 21.25], [0.02, 3.94, 21.25], [1.97, 2.01, 24.19], [7.76, 0.03, 23.8], [7.78, 3.98, 23.99], [1.85, 6.07, 24.66], [5.87, 6.4, 7.04], [3.92, 4.33, 7.17], [3.91, 0.22, 7.34], [5.87, 2.15, 7.25], [3.91, 0.38, 9.98], [5.87, 6.24, 9.98], [5.87, 2.31, 9.98], [3.91, 4.18, 10.08], [5.87, 2.35, 12.75], [3.91, 0.25, 12.83], [3.91, 4.23, 12.83], [5.87, 6.1, 12.91], [3.91, 4.28, 15.54], [5.87, 2.18, 15.62], [5.87, 6.15, 15.62], [3.91, 0.07, 15.7], [5.87, 6.21, 18.33], [3.91, 4.1, 18.41], [3.91, 0.13, 18.41], [5.87, 2.0, 18.49], [3.92, 0.16, 21.16], [5.87, 6.01, 21.15], [5.87, 2.08, 21.22], [3.89, 3.96, 21.33], [5.86, 2.05, 24.15], [4.0, 7.88, 23.82], [3.96, 4.04, 24.1], [5.92, 5.9, 23.95], [7.41, 3.93, 37.76], [6.1, 3.05, 35.59], [7.4, 3.93, 33.35], [6.1, 3.04, 31.09], [7.39, 3.93, 28.83], [6.09, 3.03, 26.56], [7.41, 6.58, 37.76], [6.1, 5.7, 35.59], [7.4, 6.58, 33.35], [6.1, 5.7, 31.09], [7.41, 6.58, 28.82], [6.06, 5.68, 26.46], [2.19, 5.7, 37.76], [0.88, 4.82, 35.59], [2.18, 5.7, 33.35], [0.87, 4.82, 31.1], [2.19, 5.72, 28.89], [0.94, 4.82, 26.68], [4.8, 4.82, 37.76], [3.49, 3.93, 35.59], [4.79, 4.81, 33.35], [3.49, 3.93, 31.11], [4.83, 4.82, 28.87], [3.53, 3.9, 26.86], [7.41, 1.28, 37.76], [6.1, 0.4, 35.59], [7.4, 1.28, 33.35], [6.1, 0.39, 31.08], [7.39, 1.28, 28.81], [6.1, 0.4, 26.6], [2.19, 0.4, 37.76], [0.88, 7.47, 35.59], [2.18, 0.39, 33.35], [0.87, 7.47, 31.09], [2.19, 0.4, 28.83], [0.86, 7.47, 26.66], [4.8, 7.47, 37.76], [3.49, 6.58, 35.59], [4.79, 7.47, 33.35], [3.49, 6.59, 31.09], [4.82, 7.46, 28.81], [3.44, 6.53, 26.63], [2.19, 3.05, 37.76], [0.88, 2.16, 35.59], [2.18, 3.05, 33.35], [0.87, 2.16, 31.09], [2.16, 3.04, 28.89], [0.94, 2.2, 26.58], [4.8, 2.16, 37.76], [3.49, 1.28, 35.59], [4.79, 2.16, 33.35], [3.49, 1.28, 31.09], [4.81, 2.14, 28.85], [3.46, 1.27, 26.63]], "relaxed_positions_A": [[1.96, 6.4, 7.04], [0.0, 4.33, 7.17], [0.0, 0.22, 7.34], [1.96, 2.15, 7.25], [0.0, 0.38, 9.98], [1.96, 6.24, 9.98], [1.96, 2.31, 9.98], [7.83, 4.18, 10.08], [1.96, 2.35, 12.75], [0.0, 0.25, 12.83], [0.0, 4.23, 12.83], [1.96, 6.1, 12.91], [0.0, 4.28, 15.54], [1.96, 2.18, 15.62], [1.96, 6.15, 15.62], [0.0, 0.07, 15.7], [1.96, 6.21, 18.33], [0.0, 4.1, 18.41], [0.0, 0.13, 18.41], [1.96, 2.0, 18.49], [7.83, 0.2, 21.1], [1.95, 6.04, 21.15], [1.96, 2.07, 21.24], [0.03, 3.94, 21.25], [1.96, 2.05, 24.02], [7.77, 0.05, 23.78], [7.78, 4.0, 23.96], [1.87, 6.04, 24.63], [5.87, 6.4, 7.04], [3.92, 4.33, 7.17], [3.91, 0.22, 7.34], [5.87, 2.15, 7.25], [3.91, 0.38, 9.98], [5.87, 6.24, 9.98], [5.87, 2.31, 9.98], [3.91, 4.18, 10.08], [5.87, 2.35, 12.75], [3.91, 0.25, 12.83], [3.91, 4.23, 12.83], [5.87, 6.1, 12.91], [3.91, 4.28, 15.54], [5.87, 2.18, 15.62], [5.87, 6.15, 15.62], [3.91, 0.07, 15.7], [5.87, 6.21, 18.33], [3.91, 4.1, 18.41], [3.91, 0.13, 18.41], [5.87, 2.0, 18.49], [3.92, 0.2, 21.11], [5.88, 6.02, 21.14], [5.87, 2.1, 21.22], [3.9, 3.95, 21.32], [5.88, 2.13, 23.98], [4.0, 7.91, 23.8], [3.96, 4.05, 24.05], [5.92, 5.9, 23.92], [7.4, 3.88, 37.75], [6.09, 3.0, 35.58], [7.39, 3.88, 33.34], [6.09, 3.0, 31.08], [7.39, 3.87, 28.82], [6.09, 2.97, 26.53], [7.4, 6.53, 37.75], [6.09, 5.65, 35.58], [7.39, 6.53, 33.34], [6.1, 5.65, 31.09], [7.4, 6.52, 28.81], [6.06, 5.62, 26.45], [2.18, 5.65, 37.75], [0.87, 4.76, 35.58], [2.18, 5.65, 33.34], [0.86, 4.76, 31.09], [2.18, 5.66, 28.87], [0.92, 4.78, 26.67], [4.79, 4.77, 37.75], [3.48, 3.88, 35.58], [4.78, 4.76, 33.34], [3.48, 3.88, 31.1], [4.81, 4.77, 28.85], [3.51, 3.85, 26.82], [7.4, 1.23, 37.75], [6.09, 0.35, 35.58], [7.39, 1.23, 33.34], [6.1, 0.34, 31.08], [7.39, 1.22, 28.8], [6.09, 0.32, 26.63], [2.18, 0.35, 37.75], [0.87, 7.42, 35.58], [2.18, 0.34, 33.34], [0.86, 7.41, 31.09], [2.18, 0.34, 28.83], [0.85, 7.43, 26.65], [4.79, 7.42, 37.75], [3.48, 6.53, 35.58], [4.78, 7.42, 33.34], [3.49, 6.54, 31.09], [4.8, 7.41, 28.82], [3.46, 6.51, 26.62], [2.18, 3.0, 37.75], [0.87, 2.11, 35.58], [2.18, 3.0, 33.34], [0.86, 2.11, 31.09], [2.15, 2.98, 28.88], [0.95, 2.13, 26.54], [4.79, 2.11, 37.75], [3.48, 1.23, 35.58], [4.78, 2.11, 33.34], [3.48, 1.23, 31.09], [4.8, 2.1, 28.84], [3.47, 1.23, 26.66]], "largest_force_eV_per_A": 0.044}, "notes_on_the_results": {"known_limit": "Against measurements of liquid metals on crystals with a gap, this method's works of separation did worse than predicting no change. They are those of ideal, clean faces, and can be many times the measured ones, above all on diamond, SiC and nitrides. Where our DFT code holds a lanthanide's 4f shell in the core, it uses pslibrary's PAW files with an added f projector. That projector was set by agreement with VASP, so a repeat in VASP isn't wholly independent. "}, "run_times": ["structure search with the learned potential PET-MAD and D3 (110 atoms): 129 s on 16 vCPUs (AMD EPYC).", "r²SCAN+rVV10 potentials and edges of a bulk crystal in our DFT code (4 atoms): 5 s on 16 vCPUs (AMD EPYC).", "HSE06 band edges of a bulk crystal in our DFT code (4 atoms): 14 s on 16 vCPUs (AMD EPYC).", "r²SCAN+rVV10 relaxation of a slab in our DFT code, 3 runs (54 to 110 atoms): 47 to 155 s each on 16 vCPUs (Intel Xeon).", "r²SCAN+rVV10 single point of a slab in our DFT code, 3 runs (54 to 110 atoms): 42 to 337 s each on 16 vCPUs (Intel Xeon)."]}